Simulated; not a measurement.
{"material": "Cmce P(010) on P2₁/c LaTaO₄(100)", "family": "junctions of semiconductors and insulators", "design": {"substrate": "LaTaO4", "film": "P", "fit": 1}, "method": "One abrupt interface between two stoichiometric slabs in vacuum, at 0 K, with the film strained to the substrate. Indices are on the axes of each space group's standard setting. Each crystal was relaxed beforehand in r²SCAN+rVV10 in VASP. The learned potential PET-MAD ranked its faces and endings, and with D3 chose the arrangement, and but for magnetic metals and some other magnets set the film's thinning and inner displacements and each slab's far face, which DFT holds as they are. r²SCAN+rVV10 in our DFT code (PAW, 480 eV, dipole correction) relaxed up to 6 Å on each side of the interface, and the same atoms of each slab alone, for up to three pairs of endings. The values are those of the pair with the highest work of separation less the cost of its two cuts, which is the potential's less what the bare slabs gain in DFT. Band edges are those of the unstrained bulk crystals in HSE06, plus any spin–orbit shift from r²SCAN in VASP, lined up by the atoms' potentials in each slab's middle, and followed to the interface along any field there.", "check_against_measurements": {"summary": "The valence offsets were compared with published measurements on 103 pairs, whatever face was measured, and the conduction offsets on 40, many of them derived from measured gaps. They were 0.91 and 0.93 eV off (root mean square). Half of the valence offsets were within 0.38 eV, but 19 missed by over 1 eV, and the worst by 3.9 eV. Sorted afterwards, those with a face that is said to be made neutral by a partly filled plane, or with a warning of a field, did no better than predicting no change, and those with a gap of over 6 eV were about 1.2 eV off. The work and the dipole are unchecked. About a fifth of the library was added after this comparison: most of its magnets, ordered alloys and semimetals, every crystal of over 24 atoms, and those with Pr, Nd or a noble gas.", "properties": {"valence offset": {"bar": "missed, with a mean error in a change of 0.92 eV, against a bar of 0.35 and 1.76 for predicting no change", "least_change_taken_as_resolved": "0.95 eV"}, "conduction offset": {"bar": "missed, with a mean error in a change of 0.70 eV, against a bar of 0.35 and 1.42 for predicting no change", "least_change_taken_as_resolved": "0.95 eV"}}}, "known_limit": "Our DFT code often warns that a k-mesh, which is shifted off Γ, lacks the crystal's symmetry. For 107 bulk crystals with that warning, the HSE06 gaps were within 0.1 eV of VASP's. Its effect on the slabs is untested.", "warnings": ["Nothing tests how far the two crystals would react in time, or whether this interface could be grown. Other faces, endings or oxygen contents can give very different values."], "caution": "Some of these results are doubtful; see the notes after them.", "substrate": {"formula": "LaTaO4", "space_group": "P2_1/c", "lattice_lengths_A": [7.617, 5.561, 7.799], "face": "(100)", "cells_in_the_ending": 1, "outer_planes_before_relaxing": "La₂O₂, O₂ at 0.3 Å, Ta₂O₂ at 1.6 Å, O₂ at 2.5 Å", "on_the_relaxed_bare_face": "each element's outermost atom lies at a depth of 0.0 Å for O, 0.6 Å for La and 1.4 Å for Ta", "hse06_gap_eV": 5.0, "r2scan_rvv10_gap_without_spin_orbit_coupling_eV": 3.98, "spin_orbit_coupling_included": true, "bare_ionisation_energy_eV": 7.08, "bare_electron_affinity_eV": 2.08}, "film": {"formula": "P", "space_group": "Cmce", "lattice_lengths_A": [3.287, 10.659, 4.484], "face": "(010)", "cells_in_the_ending": 1, "outer_planes_before_relaxing": "P₂, P₂ at 2.1 Å", "note": "The lattice lengths are the unstrained crystal's, and the bare levels the strained film's.", "hse06_gap_eV": 0.39, "r2scan_rvv10_gap_without_spin_orbit_coupling_eV": 0.01, "spin_orbit_coupling_included": false, "bare_ionisation_energy_eV": 4.6, "bare_electron_affinity_eV": 4.21}, "fit": "3 cells of P(010) on 1 of LaTaO₄(100), with [10-1] along [010], in 43.4 Å² and 132 atoms; the film is strained by +1.0% and −2.9% in the plane and +0.9% along its normal", "values": {"valence_offset_eV": 2.52, "conduction_offset_eV": -2.09, "work_of_separation_J_per_m2": 0.46, "shortest_distance_across_A": 2.9, "interface_dipole_eV": 0.05, "alignment": "straddling (type I), with the lower conduction edge in P and the higher valence edge in P"}, "standard_errors": {}, "definitions": {"valence_offset_eV": "The film's valence edge less the substrate's.", "conduction_offset_eV": "The film's conduction edge less the substrate's.", "work_of_separation_J_per_m2": "The energy to part the interface into two relaxed slabs, with the film still strained.", "shortest_distance_across_A": "The shortest distance between an atom of the substrate and one of the film.", "interface_dipole_eV": "How far joining raises the film's levels against the substrate's, from where a common vacuum level puts them."}, "search": ["the learned potential PET-MAD, with D3's dispersion, relaxed 32 placings, and has a work of separation of 0.60 J/m² for this one", "LaTaO₄ ends, before relaxing and in one cell of its face, in La₂O₂, O₂ at 0.3 Å, Ta₂O₂ at 1.6 Å, O₂ at 2.5 Å", "P ends, before relaxing and in one cell of its face, in P₂, P₂ at 2.1 Å"], "other_endings": [], "bonding": "shortest distance across 2.90 Å (P–O, the film's atom first); contacts within 1.17 times their covalent radii and 0.7 Å of both atoms' shortest: P–La 6.9 per nm² at 3.42–3.59 Å", "structure": {"cell_A": [[5.561, 0.0, 0.0], [0.0, 7.799, 0.0], [0.0, 0.0, 60.48]], "symbols": "O O La La O O Ta Ta O O O O O O O O Ta Ta O O La La O O O O La La O O Ta Ta O O O O O O O O Ta Ta O O La La O O O O La La O O Ta Ta O O O O O O O O Ta Ta O O La La O O P P P P P P P P P P P P P P P P P P P P P P P P P P P P P P P P P P P P P P P P P P P P P P P P P P P P P P P P P P P P", "substrate_atoms": 72, "positions_from_the_learned_potential_A": [[0.04, 1.83, 6.8], [2.74, 5.72, 6.81], [4.11, 3.58, 7.42], [4.24, 7.48, 7.42], [2.84, 1.55, 7.12], [5.5, 5.45, 7.12], [1.31, 1.71, 8.23], [1.47, 5.61, 8.23], [0.97, 7.57, 8.32], [1.81, 3.67, 8.33], [3.23, 6.16, 9.26], [5.11, 2.25, 9.25], [2.34, 1.47, 9.96], [0.44, 5.38, 9.97], [4.64, 0.03, 10.85], [3.71, 3.93, 10.86], [4.27, 5.82, 10.87], [4.07, 1.92, 10.87], [2.84, 6.1, 12.13], [5.51, 2.2, 12.13], [1.51, 4.0, 12.18], [1.27, 0.1, 12.18], [5.47, 5.78, 12.48], [2.87, 1.88, 12.48], [0.09, 0.25, 14.23], [2.69, 4.15, 14.23], [4.05, 2.03, 14.52], [4.29, 5.93, 14.52], [2.73, 7.74, 14.57], [0.06, 3.84, 14.57], [1.3, 0.18, 15.83], [1.48, 4.08, 15.83], [0.92, 6.01, 15.84], [1.86, 2.11, 15.84], [3.25, 4.61, 16.68], [5.09, 0.71, 16.68], [2.31, 7.71, 17.49], [0.47, 3.81, 17.49], [4.64, 6.32, 18.33], [3.7, 2.42, 18.33], [4.26, 4.35, 18.34], [4.08, 0.45, 18.34], [2.84, 4.59, 19.6], [5.51, 0.69, 19.6], [1.51, 2.49, 19.65], [1.27, 6.39, 19.65], [5.47, 4.27, 19.94], [2.87, 0.37, 19.94], [0.09, 6.54, 21.69], [2.69, 2.64, 21.69], [4.05, 0.52, 21.99], [4.29, 4.42, 21.99], [2.73, 6.23, 22.04], [0.06, 2.33, 22.04], [1.3, 6.51, 23.3], [1.48, 2.6, 23.33], [0.91, 4.5, 23.32], [1.86, 0.6, 23.28], [3.24, 3.08, 24.18], [5.08, 6.99, 24.14], [2.36, 6.16, 24.89], [0.46, 2.26, 24.94], [4.62, 4.8, 25.82], [3.66, 0.91, 25.85], [4.27, 2.86, 25.9], [4.1, 6.8, 25.87], [2.76, 3.08, 27.04], [0.1, 7.0, 26.92], [1.57, 1.02, 27.19], [1.32, 4.91, 26.76], [5.51, 2.76, 27.37], [2.87, 6.64, 27.35], [2.12, 0.16, 53.68], [5.56, 7.51, 53.66], [2.77, 7.51, 51.58], [3.05, 5.35, 51.57], [1.22, 6.64, 48.34], [0.94, 1.0, 48.33], [1.86, 6.2, 46.22], [4.0, 6.64, 46.21], [2.15, 0.14, 42.96], [0.01, 7.5, 42.95], [2.79, 7.5, 40.85], [3.07, 5.34, 40.84], [1.22, 6.64, 37.59], [0.94, 1.0, 37.57], [1.86, 6.2, 35.47], [4.0, 6.64, 35.46], [2.08, 0.2, 32.23], [5.5, 7.55, 32.18], [2.73, 7.55, 30.14], [3.05, 5.38, 30.1], [3.97, 2.76, 53.68], [1.85, 2.31, 53.66], [4.63, 2.31, 51.58], [4.91, 0.15, 51.57], [3.08, 1.44, 48.34], [2.79, 3.6, 48.33], [3.72, 1.0, 46.22], [0.29, 1.44, 46.21], [4.0, 2.74, 42.96], [1.87, 2.3, 42.95], [4.65, 2.3, 40.85], [4.93, 0.14, 40.84], [3.08, 1.44, 37.59], [2.79, 3.6, 37.57], [3.72, 1.0, 35.47], [0.29, 1.44, 35.46], [3.92, 2.8, 32.28], [1.77, 2.36, 32.24], [4.51, 2.4, 30.17], [4.85, 0.25, 30.09], [0.27, 5.36, 53.68], [3.7, 4.91, 53.66], [0.92, 4.91, 51.58], [1.2, 2.75, 51.57], [4.93, 4.04, 48.34], [4.65, 6.2, 48.33], [0.01, 3.6, 46.22], [2.15, 4.04, 46.21], [0.3, 5.34, 42.96], [3.72, 4.9, 42.95], [0.94, 4.9, 40.85], [1.22, 2.74, 40.84], [4.93, 4.04, 37.59], [4.65, 6.2, 37.57], [0.01, 3.6, 35.47], [2.15, 4.04, 35.46], [0.22, 5.4, 32.16], [3.65, 4.96, 32.22], [0.91, 4.93, 30.07], [1.12, 2.76, 30.15]], "relaxed_positions_A": [[0.04, 1.83, 6.8], [2.74, 5.72, 6.81], [4.11, 3.58, 7.42], [4.24, 7.48, 7.42], [2.84, 1.55, 7.12], [5.5, 5.45, 7.12], [1.31, 1.71, 8.23], [1.47, 5.61, 8.23], [0.97, 7.57, 8.32], [1.81, 3.67, 8.33], [3.23, 6.16, 9.26], [5.11, 2.25, 9.25], [2.34, 1.47, 9.96], [0.44, 5.38, 9.97], [4.64, 0.03, 10.85], [3.71, 3.93, 10.86], [4.27, 5.82, 10.87], [4.07, 1.92, 10.87], [2.84, 6.1, 12.13], [5.51, 2.2, 12.13], [1.51, 4.0, 12.18], [1.27, 0.1, 12.18], [5.47, 5.78, 12.48], [2.87, 1.88, 12.48], [0.09, 0.25, 14.23], [2.69, 4.15, 14.23], [4.05, 2.03, 14.52], [4.29, 5.93, 14.52], [2.73, 7.74, 14.57], [0.06, 3.84, 14.57], [1.3, 0.18, 15.83], [1.48, 4.08, 15.83], [0.92, 6.01, 15.84], [1.86, 2.11, 15.84], [3.25, 4.61, 16.68], [5.09, 0.71, 16.68], [2.31, 7.71, 17.49], [0.47, 3.81, 17.49], [4.64, 6.32, 18.33], [3.7, 2.42, 18.33], [4.26, 4.35, 18.34], [4.08, 0.45, 18.34], [2.84, 4.59, 19.6], [5.51, 0.69, 19.6], [1.51, 2.49, 19.65], [1.27, 6.39, 19.65], [5.47, 4.27, 19.94], [2.87, 0.37, 19.94], [0.09, 6.54, 21.69], [2.69, 2.64, 21.69], [4.05, 0.52, 21.99], [4.29, 4.42, 21.99], [2.73, 6.23, 22.04], [0.06, 2.33, 22.04], [1.29, 6.5, 23.28], [1.49, 2.58, 23.31], [0.91, 4.5, 23.36], [1.85, 0.6, 23.3], [3.24, 3.06, 24.19], [5.08, 6.97, 24.15], [2.35, 6.18, 24.89], [0.49, 2.27, 24.97], [4.6, 4.76, 25.82], [3.69, 0.87, 25.86], [4.27, 2.81, 25.91], [4.1, 6.73, 25.88], [2.76, 3.03, 27.06], [0.09, 6.93, 26.95], [1.54, 0.97, 27.05], [1.32, 4.84, 26.67], [5.51, 2.73, 27.39], [2.86, 6.58, 27.36], [2.14, 0.16, 53.68], [5.57, 7.51, 53.66], [2.79, 7.51, 51.58], [3.07, 5.36, 51.57], [1.24, 6.65, 48.34], [0.96, 1.0, 48.33], [1.88, 6.2, 46.23], [4.02, 6.64, 46.22], [2.17, 0.15, 42.97], [0.03, 7.5, 42.95], [2.81, 7.5, 40.85], [3.09, 5.34, 40.84], [1.24, 6.65, 37.59], [0.96, 1.0, 37.58], [1.88, 6.2, 35.47], [4.02, 6.64, 35.46], [2.13, 0.21, 32.21], [5.55, 7.59, 32.18], [2.77, 7.57, 30.09], [3.09, 5.4, 30.08], [3.99, 2.76, 53.68], [1.87, 2.31, 53.66], [4.65, 2.31, 51.58], [4.92, 0.16, 51.57], [3.09, 1.45, 48.34], [2.81, 3.6, 48.33], [3.74, 1.0, 46.23], [0.31, 1.44, 46.22], [4.02, 2.75, 42.97], [1.89, 2.3, 42.95], [4.66, 2.3, 40.85], [4.95, 0.14, 40.84], [3.09, 1.45, 37.59], [2.81, 3.6, 37.58], [3.74, 1.0, 35.47], [0.31, 1.44, 35.46], [3.96, 2.83, 32.25], [1.81, 2.38, 32.24], [4.56, 2.42, 30.12], [4.9, 0.27, 30.07], [0.29, 5.36, 53.68], [3.72, 4.91, 53.66], [0.94, 4.91, 51.58], [1.22, 2.76, 51.57], [4.95, 4.05, 48.34], [4.67, 6.2, 48.33], [0.03, 3.6, 46.23], [2.17, 4.04, 46.22], [0.31, 5.35, 42.97], [3.74, 4.9, 42.95], [0.96, 4.9, 40.85], [1.24, 2.74, 40.84], [4.95, 4.05, 37.59], [4.67, 6.2, 37.58], [0.03, 3.6, 35.47], [2.17, 4.04, 35.46], [0.26, 5.43, 32.17], [3.68, 4.99, 32.21], [0.95, 4.95, 30.07], [1.17, 2.79, 30.13]], "largest_force_eV_per_A": 0.068}, "notes_on_the_results": {"warnings": ["r²SCAN all but closes P's gap, so its edges are less sure."]}, "run_times": ["structure search with the learned potential PET-MAD and D3 (132 atoms): 428 s on 16 vCPUs (AMD EPYC).", "r²SCAN+rVV10 potentials and edges of a bulk crystal in our DFT code, 2 runs (4 to 24 atoms): 6 to 8 s each on 16 vCPUs (AMD EPYC).", "HSE06 band edges of a bulk crystal in our DFT code (24 atoms): 14 s on 60 vCPUs (AMD EPYC).", "HSE06 band edges of a bulk crystal in our DFT code (4 atoms): 7 s on 16 vCPUs (AMD EPYC).", "r²SCAN+rVV10 relaxation of a slab in our DFT code, 3 runs (60 to 132 atoms): 44 to 708 s each on 16 vCPUs (AMD EPYC, Intel Xeon).", "r²SCAN+rVV10 single point of a slab in our DFT code, 3 runs (60 to 132 atoms): 33 to 433 s each on 16 vCPUs (AMD EPYC, Intel Xeon)."]}